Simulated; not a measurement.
{"material": "F-43m AgI(110) on Fm-3m HgF₂(110)", "family": "junctions of semiconductors and insulators", "design": {"substrate": "HgF2", "film": "AgI", "fit": 1}, "method": "One abrupt interface between two stoichiometric slabs in vacuum, at 0 K, with the film strained to the substrate. Indices are on the axes of each space group's standard setting. Each crystal was relaxed beforehand in r²SCAN+rVV10 in VASP. The learned potential PET-MAD ranked its faces and endings, and with D3 chose the arrangement, and but for magnetic metals and some other magnets set the film's thinning and inner displacements and each slab's far face, which DFT holds as they are. r²SCAN+rVV10 in our DFT code (PAW, 480 eV, dipole correction) relaxed up to 6 Å on each side of the interface, and the same atoms of each slab alone, for up to three pairs of endings. The values are those of the pair with the highest work of separation less the cost of its two cuts, which is the potential's less what the bare slabs gain in DFT. Band edges are those of the unstrained bulk crystals in HSE06, plus any spin–orbit shift from r²SCAN in VASP, lined up by the atoms' potentials in each slab's middle, and followed to the interface along any field there.", "check_against_measurements": {"summary": "The valence offsets were compared with published measurements on 103 pairs, whatever face was measured, and the conduction offsets on 40, many of them derived from measured gaps. They were 0.91 and 0.93 eV off (root mean square). Half of the valence offsets were within 0.38 eV, but 19 missed by over 1 eV, and the worst by 3.9 eV. Sorted afterwards, those with a face that is said to be made neutral by a partly filled plane, or with a warning of a field, did no better than predicting no change, and those with a gap of over 6 eV were about 1.2 eV off. The work and the dipole are unchecked. About a fifth of the library was added after this comparison: most of its magnets, ordered alloys and semimetals, every crystal of over 24 atoms, and those with Pr, Nd or a noble gas.", "properties": {"valence offset": {"bar": "missed, with a mean error in a change of 0.92 eV, against a bar of 0.35 and 1.76 for predicting no change", "least_change_taken_as_resolved": "0.95 eV"}, "conduction offset": {"bar": "missed, with a mean error in a change of 0.70 eV, against a bar of 0.35 and 1.42 for predicting no change", "least_change_taken_as_resolved": "0.95 eV"}}}, "known_limit": "Our DFT code often warns that a k-mesh, which is shifted off Γ, lacks the crystal's symmetry. For 107 bulk crystals with that warning, the HSE06 gaps were within 0.1 eV of VASP's. Its effect on the slabs is untested.", "warnings": ["Nothing tests how far the two crystals would react in time, or whether this interface could be grown. Other faces, endings or oxygen contents can give very different values."], "caution": "Some of these results are doubtful; see the notes after them.", "substrate": {"formula": "HgF2", "space_group": "Fm-3m", "lattice_lengths_A": [5.54, 5.54, 5.54], "face": "(110)", "cells_in_the_ending": 1, "outer_planes_before_relaxing": "HgF₂, HgF₂ at 2.0 Å", "on_the_relaxed_bare_face": "each element's outermost atom lies at a depth of 0.0 Å for F and 0.1 Å for Hg", "hse06_gap_eV": 2.48, "r2scan_rvv10_gap_without_spin_orbit_coupling_eV": 1.44, "spin_orbit_coupling_included": true, "bare_ionisation_energy_eV": 8.28, "bare_electron_affinity_eV": 5.8}, "film": {"formula": "AgI", "space_group": "F-43m", "lattice_lengths_A": [6.512, 6.512, 6.512], "face": "(110)", "cells_in_the_ending": 1, "outer_planes_before_relaxing": "AgI, AgI at 2.3 Å", "on_the_relaxed_bare_face": "each element's outermost atom lies at a depth of 0.0 Å for I and 1.4 Å for Ag", "note": "The lattice lengths are the unstrained crystal's, and the bare levels the strained film's.", "hse06_gap_eV": 2.28, "r2scan_rvv10_gap_without_spin_orbit_coupling_eV": 1.75, "spin_orbit_coupling_included": true, "bare_ionisation_energy_eV": 6.24, "bare_electron_affinity_eV": 3.96}, "fit": "3 cells of AgI(110) on 4 of HgF₂(110), with [1-1-2] along [1-10], in 86.8 Å² and 192 atoms; the film is strained by −1.8% and −1.8% in the plane and +2.5% along its normal", "values": {"valence_offset_eV": 1.89, "conduction_offset_eV": 1.68, "work_of_separation_J_per_m2": 0.46, "shortest_distance_across_A": 2.35, "interface_dipole_eV": -0.16, "alignment": "staggered (type II), with the lower conduction edge in HgF₂ and the higher valence edge in AgI"}, "standard_errors": {"valence_offset_eV": 0.2, "conduction_offset_eV": 0.2, "interface_dipole_eV": 0.2}, "definitions": {"valence_offset_eV": "The film's valence edge less the substrate's.", "conduction_offset_eV": "The film's conduction edge less the substrate's.", "work_of_separation_J_per_m2": "The energy to part the interface into two relaxed slabs, with the film still strained.", "shortest_distance_across_A": "The shortest distance between an atom of the substrate and one of the film.", "interface_dipole_eV": "How far joining raises the film's levels against the substrate's, from where a common vacuum level puts them.", "standard_errors": "Rough allowances for tied endings, a field in a slab, charge in r²SCAN's bands or a semimetal's gap on the k-mesh. They aren't statistical, and leave out the method's own error."}, "search": ["the learned potential PET-MAD, with D3's dispersion, relaxed 32 placings, and has a work of separation of 0.44 J/m² for this one", "HgF₂ ends, before relaxing and in one cell of its face, in HgF₂, HgF₂ at 2.0 Å", "AgI ends, before relaxing and in one cell of its face, in AgI, AgI at 2.3 Å"], "other_endings": [], "bonding": "shortest distance across 2.35 Å (Ag–F, the film's atom first); contacts within 1.17 times their covalent radii and 0.7 Å of both atoms' shortest: Ag–F 2.3 per nm² at 2.35 Å, I–Hg 2.3 per nm² at 2.71–2.74 Å", "structure": {"cell_A": [[7.835, 0.0, 0.0], [0.0, 11.08, 0.0], [0.0, 0.0, 56.0]], "symbols": "Hg F F Hg F F Hg F F Hg F F Hg F F Hg F F Hg F F Hg F F Hg F F Hg F F Hg F F Hg F F Hg F F Hg F F Hg F F Hg F F Hg F F Hg F F Hg F F Hg F F Hg F F Hg F F Hg F F Hg F F Hg F F Hg F F Hg F F Hg F F Hg F F Hg F F Hg F F Hg F F Hg F F Hg F F Hg F F Hg F F Hg F F Hg F F Hg F F Hg F F Hg F F Hg F F Hg F F Hg F F Hg F F Hg F F Hg F F Hg F F Ag I Ag I Ag I Ag I Ag I Ag I Ag I Ag I Ag I Ag I Ag I Ag I Ag I Ag I Ag I Ag I Ag I Ag I Ag I Ag I Ag I Ag I Ag I Ag I", "substrate_atoms": 144, "positions_from_the_learned_potential_A": [[1.96, 2.77, 7.74], [7.44, 4.1, 7.63], [0.39, 1.44, 7.62], [7.83, 11.07, 9.67], [2.15, 1.33, 9.75], [1.77, 4.19, 9.75], [1.96, 2.77, 11.71], [7.76, 4.15, 11.71], [0.07, 1.4, 11.7], [0.0, 0.0, 13.66], [1.96, 1.38, 13.66], [1.96, 4.16, 13.66], [1.96, 2.77, 15.62], [0.0, 4.16, 15.62], [0.0, 1.38, 15.62], [0.0, 5.54, 17.57], [1.96, 1.38, 17.57], [1.96, 4.16, 17.57], [1.96, 2.77, 19.53], [0.0, 4.16, 19.53], [0.0, 1.38, 19.53], [0.0, 0.0, 21.49], [1.96, 1.38, 21.49], [1.96, 4.16, 21.49], [1.96, 2.77, 23.45], [0.0, 4.16, 23.45], [0.0, 1.38, 23.45], [7.83, 0.01, 25.39], [1.9, 1.39, 25.42], [2.06, 4.13, 25.48], [1.96, 2.74, 27.34], [7.82, 4.15, 27.22], [7.71, 1.41, 27.48], [7.63, 0.04, 29.35], [1.98, 1.29, 29.19], [1.84, 4.11, 29.28], [1.96, 8.31, 7.74], [7.44, 9.64, 7.63], [0.39, 6.98, 7.62], [7.83, 5.53, 9.67], [2.15, 6.87, 9.75], [1.77, 9.73, 9.75], [1.96, 8.31, 11.71], [7.76, 9.69, 11.71], [0.07, 6.94, 11.7], [0.0, 5.54, 13.66], [1.96, 6.92, 13.66], [1.96, 9.7, 13.66], [1.96, 8.31, 15.62], [0.0, 9.7, 15.62], [0.0, 6.92, 15.62], [0.0, 11.08, 17.57], [1.96, 6.92, 17.57], [1.96, 9.7, 17.57], [1.96, 8.31, 19.53], [0.0, 9.7, 19.53], [0.0, 6.92, 19.53], [0.0, 5.54, 21.49], [1.96, 6.92, 21.49], [1.96, 9.7, 21.49], [1.96, 8.31, 23.45], [0.0, 9.7, 23.45], [0.0, 6.92, 23.45], [0.0, 5.54, 25.35], [1.97, 6.9, 25.39], [1.92, 9.72, 25.41], [1.96, 8.38, 27.37], [0.09, 9.77, 27.53], [0.1, 7.02, 27.31], [0.07, 5.57, 29.12], [1.82, 6.89, 29.69], [2.29, 9.6, 29.55], [5.88, 2.77, 7.74], [3.52, 4.1, 7.63], [4.31, 1.44, 7.62], [3.91, 11.07, 9.67], [6.07, 1.33, 9.75], [5.68, 4.19, 9.75], [5.88, 2.77, 11.71], [3.85, 4.15, 11.71], [3.99, 1.4, 11.7], [3.92, 0.0, 13.66], [5.88, 1.38, 13.66], [5.88, 4.16, 13.66], [5.88, 2.77, 15.62], [3.92, 4.16, 15.62], [3.92, 1.38, 15.62], [3.92, 5.54, 17.57], [5.88, 1.38, 17.57], [5.88, 4.16, 17.57], [5.88, 2.77, 19.53], [3.92, 4.16, 19.53], [3.92, 1.38, 19.53], [3.92, 0.0, 21.49], [5.88, 1.38, 21.49], [5.88, 4.16, 21.49], [5.88, 2.77, 23.45], [3.92, 4.16, 23.45], [3.92, 1.38, 23.45], [3.93, 0.01, 25.34], [5.91, 1.38, 25.39], [5.82, 4.18, 25.42], [5.88, 2.78, 27.45], [4.07, 4.13, 27.58], [3.94, 1.39, 27.24], [3.92, 11.03, 29.16], [5.6, 1.3, 29.45], [6.74, 3.79, 29.84], [5.88, 8.31, 7.74], [3.52, 9.64, 7.63], [4.31, 6.98, 7.62], [3.91, 5.53, 9.67], [6.07, 6.87, 9.75], [5.68, 9.73, 9.75], [5.88, 8.31, 11.71], [3.85, 9.69, 11.71], [3.99, 6.94, 11.7], [3.92, 5.54, 13.66], [5.88, 6.92, 13.66], [5.88, 9.7, 13.66], [5.88, 8.31, 15.62], [3.92, 9.7, 15.62], [3.92, 6.92, 15.62], [3.92, 11.08, 17.57], [5.88, 6.92, 17.57], [5.88, 9.7, 17.57], [5.88, 8.31, 19.53], [3.92, 9.7, 19.53], [3.92, 6.92, 19.53], [3.92, 5.54, 21.49], [5.88, 6.92, 21.49], [5.88, 9.7, 21.49], [5.88, 8.31, 23.45], [3.92, 9.7, 23.45], [3.92, 6.92, 23.45], [3.92, 5.55, 25.42], [5.84, 6.95, 25.51], [5.94, 9.67, 25.46], [5.87, 8.29, 27.41], [3.91, 9.62, 27.24], [3.69, 6.87, 27.52], [3.81, 5.6, 29.41], [5.85, 6.52, 28.99], [5.81, 9.6, 29.33], [6.95, 1.88, 46.93], [5.02, 0.48, 48.38], [3.97, 1.2, 45.92], [1.2, 0.4, 45.71], [7.71, 1.32, 43.41], [5.03, 0.44, 43.41], [3.79, 1.32, 41.05], [1.11, 0.44, 41.05], [7.71, 1.32, 38.69], [5.03, 0.44, 38.69], [3.79, 1.32, 36.33], [1.11, 0.44, 36.33], [7.07, 1.1, 34.36], [4.48, 0.58, 33.7], [1.58, 2.72, 31.1], [0.66, 0.28, 31.98], [1.73, 5.57, 46.93], [7.63, 4.17, 48.38], [6.58, 4.9, 45.92], [3.81, 4.09, 45.71], [2.48, 5.01, 43.41], [7.64, 4.13, 43.41], [6.4, 5.01, 41.05], [3.72, 4.13, 41.05], [2.48, 5.01, 38.69], [7.64, 4.13, 38.69], [6.4, 5.01, 36.33], [3.72, 4.13, 36.33], [2.54, 5.21, 33.93], [0.03, 3.89, 34.23], [6.87, 4.79, 31.84], [3.97, 4.15, 31.77], [4.34, 9.26, 46.93], [2.4, 7.87, 48.38], [1.36, 8.59, 45.92], [6.42, 7.79, 45.71], [5.1, 8.7, 43.41], [2.42, 7.83, 43.41], [1.18, 8.7, 41.05], [6.33, 7.83, 41.05], [5.1, 8.7, 38.69], [2.42, 7.83, 38.69], [1.18, 8.7, 36.33], [6.33, 7.83, 36.33], [5.33, 8.99, 33.87], [2.59, 7.97, 34.01], [1.5, 8.47, 31.42], [6.68, 7.59, 31.91]], "relaxed_positions_A": [[1.96, 2.77, 7.74], [7.44, 4.1, 7.63], [0.39, 1.44, 7.62], [7.83, 11.07, 9.67], [2.15, 1.33, 9.75], [1.77, 4.19, 9.75], [1.96, 2.77, 11.71], [7.76, 4.15, 11.71], [0.07, 1.4, 11.7], [0.0, 0.0, 13.66], [1.96, 1.38, 13.66], [1.96, 4.16, 13.66], [1.96, 2.77, 15.62], [0.0, 4.16, 15.62], [0.0, 1.38, 15.62], [0.0, 5.54, 17.57], [1.96, 1.38, 17.57], [1.96, 4.16, 17.57], [1.96, 2.77, 19.53], [0.0, 4.16, 19.53], [0.0, 1.38, 19.53], [0.0, 0.0, 21.49], [1.96, 1.38, 21.49], [1.96, 4.16, 21.49], [1.96, 2.77, 23.45], [0.0, 4.16, 23.45], [0.0, 1.38, 23.45], [7.82, 0.03, 25.4], [1.89, 1.39, 25.41], [2.03, 4.11, 25.45], [1.95, 2.75, 27.32], [7.78, 4.19, 27.18], [7.71, 1.41, 27.48], [7.68, -0.01, 29.32], [2.03, 1.4, 29.17], [1.75, 4.18, 29.17], [1.96, 8.31, 7.74], [7.44, 9.64, 7.63], [0.39, 6.98, 7.62], [7.83, 5.53, 9.67], [2.15, 6.87, 9.75], [1.77, 9.73, 9.75], [1.96, 8.31, 11.71], [7.76, 9.69, 11.71], [0.07, 6.94, 11.7], [0.0, 5.54, 13.66], [1.96, 6.92, 13.66], [1.96, 9.7, 13.66], [1.96, 8.31, 15.62], [0.0, 9.7, 15.62], [0.0, 6.92, 15.62], [0.0, 11.08, 17.57], [1.96, 6.92, 17.57], [1.96, 9.7, 17.57], [1.96, 8.31, 19.53], [0.0, 9.7, 19.53], [0.0, 6.92, 19.53], [0.0, 5.54, 21.49], [1.96, 6.92, 21.49], [1.96, 9.7, 21.49], [1.96, 8.31, 23.45], [0.0, 9.7, 23.45], [0.0, 6.92, 23.45], [-0.01, 5.56, 25.35], [1.98, 6.89, 25.33], [1.93, 9.73, 25.37], [1.97, 8.4, 27.35], [0.09, 9.79, 27.48], [0.11, 7.07, 27.26], [0.03, 5.66, 29.14], [1.86, 6.93, 29.6], [2.32, 9.63, 29.43], [5.88, 2.77, 7.74], [3.52, 4.1, 7.63], [4.31, 1.44, 7.62], [3.91, 11.07, 9.67], [6.07, 1.33, 9.75], [5.68, 4.19, 9.75], [5.88, 2.77, 11.71], [3.85, 4.15, 11.71], [3.99, 1.4, 11.7], [3.92, 0.0, 13.66], [5.88, 1.38, 13.66], [5.88, 4.16, 13.66], [5.88, 2.77, 15.62], [3.92, 4.16, 15.62], [3.92, 1.38, 15.62], [3.92, 5.54, 17.57], [5.88, 1.38, 17.57], [5.88, 4.16, 17.57], [5.88, 2.77, 19.53], [3.92, 4.16, 19.53], [3.92, 1.38, 19.53], [3.92, 0.0, 21.49], [5.88, 1.38, 21.49], [5.88, 4.16, 21.49], [5.88, 2.77, 23.45], [3.92, 4.16, 23.45], [3.92, 1.38, 23.45], [3.95, 0.02, 25.35], [5.92, 1.41, 25.37], [5.81, 4.19, 25.36], [5.89, 2.81, 27.47], [4.03, 4.11, 27.49], [3.98, 1.4, 27.22], [3.92, 11.06, 29.18], [5.62, 1.27, 29.45], [6.81, 3.68, 29.7], [5.88, 8.31, 7.74], [3.52, 9.64, 7.63], [4.31, 6.98, 7.62], [3.91, 5.53, 9.67], [6.07, 6.87, 9.75], [5.68, 9.73, 9.75], [5.88, 8.31, 11.71], [3.85, 9.69, 11.71], [3.99, 6.94, 11.7], [3.92, 5.54, 13.66], [5.88, 6.92, 13.66], [5.88, 9.7, 13.66], [5.88, 8.31, 15.62], [3.92, 9.7, 15.62], [3.92, 6.92, 15.62], [3.92, 11.08, 17.57], [5.88, 6.92, 17.57], [5.88, 9.7, 17.57], [5.88, 8.31, 19.53], [3.92, 9.7, 19.53], [3.92, 6.92, 19.53], [3.92, 5.54, 21.49], [5.88, 6.92, 21.49], [5.88, 9.7, 21.49], [5.88, 8.31, 23.45], [3.92, 9.7, 23.45], [3.92, 6.92, 23.45], [3.91, 5.53, 25.45], [5.81, 6.96, 25.49], [5.95, 9.68, 25.4], [5.86, 8.29, 27.37], [3.93, 9.64, 27.2], [3.65, 6.87, 27.46], [3.77, 5.56, 29.36], [5.8, 6.28, 28.65], [5.82, 9.57, 29.21], [7.17, 1.61, 46.59], [5.23, 0.21, 48.04], [4.19, 0.93, 45.58], [1.41, 0.13, 45.38], [7.92, 1.05, 43.08], [5.25, 0.17, 43.08], [4.01, 1.05, 40.72], [1.33, 0.17, 40.71], [7.92, 1.05, 38.36], [5.25, 0.17, 38.35], [4.01, 1.05, 35.99], [1.33, 0.17, 35.99], [6.97, 0.67, 34.38], [4.53, 0.36, 33.27], [0.88, 2.77, 30.85], [0.72, 0.13, 31.89], [1.95, 5.3, 46.59], [7.84, 3.9, 48.04], [6.8, 4.63, 45.58], [4.03, 3.82, 45.38], [2.7, 4.74, 43.08], [7.86, 3.86, 43.08], [6.62, 4.74, 40.72], [3.94, 3.86, 40.71], [2.7, 4.74, 38.36], [7.86, 3.86, 38.35], [6.62, 4.74, 35.99], [3.94, 3.86, 35.99], [2.7, 4.87, 33.62], [0.18, 3.53, 33.89], [6.57, 4.72, 31.9], [3.96, 3.74, 31.4], [4.56, 8.99, 46.59], [2.62, 7.59, 48.04], [1.58, 8.32, 45.58], [6.64, 7.52, 45.38], [5.31, 8.43, 43.08], [2.63, 7.56, 43.08], [1.4, 8.43, 40.72], [6.55, 7.56, 40.71], [5.31, 8.43, 38.36], [2.63, 7.56, 38.35], [1.4, 8.43, 35.99], [6.55, 7.56, 35.99], [5.52, 8.89, 33.73], [2.82, 7.62, 33.71], [1.54, 8.45, 31.37], [6.68, 7.45, 31.55]], "largest_force_eV_per_A": 0.088}, "notes_on_the_results": {"warnings": ["In r²SCAN's narrower gaps the two crystals' bands overlap, so charge that passes between them may make the offsets too small.", "The joined cell has rearranged, moving an atom of Ag in AgI by 3.6 Å, and another search could end elsewhere.", "Alone, the slab of AgI has rearranged, moving an atom of Ag by 1.9 Å. Its bare levels are that slab's, and the work is measured against it."]}, "run_times": ["structure search with the learned potential PET-MAD and D3 (192 atoms): 1,225 s on 16 vCPUs (AMD EPYC).", "r²SCAN+rVV10 potentials and edges of a bulk crystal in our DFT code, 2 runs (2 to 3 atoms): 5 to 6 s each on 16 vCPUs (AMD EPYC).", "HSE06 band edges of a bulk crystal in our DFT code, 2 runs (2 to 3 atoms): 7 to 8 s each on 16 vCPUs (AMD EPYC).", "r²SCAN+rVV10 relaxation of a slab in our DFT code, 3 runs (48 to 192 atoms): 174 to 2,113 s each on 16 vCPUs (AMD EPYC, Intel Xeon).", "r²SCAN+rVV10 single point of a slab in our DFT code, 3 runs (48 to 192 atoms): 45 to 418 s each on 16 vCPUs (AMD EPYC)."]}